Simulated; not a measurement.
{"formula": "Ti2PtGe2", "space_group": "C2/m", "property": "plasma frequency and Fermi velocity", "method": {"name": "r²SCAN", "program": "The DFT code and BoltzTraP2 26.3.1", "known_error": "In our tests on 28 metals, its plasma frequencies missed the measured ones by 13% in the median and were mostly too high, most of all in the magnets Fe and FeSn, at 1.7 and 2.6 times the measured."}, "notes": ["BoltzTraP2 interpolated the bands from 907 irreducible k-points. The sums over the Fermi surface are at 300 K, without spin–orbit coupling. The plasma frequency is Drude's, unscreened. All electrons are taken to have one mean free path λ, which isn't calculated. Correlations that make electrons heavier are left out."], "structure": {"cell": {"a": 9.713, "b": 3.949, "c": 9.398, "beta": 116.04}, "sites": [["Ti", "4i", 0.011, 0, 0.1848], ["Ti", "4i", 0.175, 0, 0.6019], ["Pt", "4i", 0.2916, 0, 0.1726], ["Ge", "4i", 0.361, 0, 0.942], ["Ge", "4i", 0.447, 0, 0.6071]], "relaxed_in": "r²SCAN", "starting_structure": "a guess, made by putting other elements into a known structure and scaling its cell"}, "values": {"plasma_frequency_eV": 2.27, "rms_fermi_velocity_1e5_m_per_s": 2.52, "resistivity_times_mean_free_path_1e-16_ohm_m2": 26.7, "lowest_plasma_frequency_eV": 2.04, "highest_plasma_frequency_eV": 2.6, "resistivity_times_mean_free_path_along_best_axis_1e-16_ohm_m2": 22.3, "resistivity_times_mean_free_path_along_worst_axis_1e-16_ohm_m2": 30.5}, "ground_state": {"method": "r²SCAN", "program": "dft", "energy_above_hull_meV_per_atom": 177, "magnetic_order": "none"}, "notes_on_the_results": {"notes": ["The plasma frequency is 2.60 eV at 17° from a, 2.14 at 17° from the normal to the ab plane and 2.04 along b, with a root mean square of 2.27. On their own k-mesh, these sums have 0.50 states per eV and atom at the Fermi level.", "The resistivity times λ is 22.3 × 10⁻¹⁶ Ω m² at 9° from a, 28.8 along b and 30.5 at 9° from the normal to the ab plane, with a harmonic mean of 26.7."]}, "run_times": {"this_property": ["r²SCAN single point with band energies, 5 runs (10 atoms, 288 k-points): from 12 s (bands at 134 k-points) to 25 s (bands at 320 k-points) on 16 vCPUs, summing to 99 s.", "BoltzTraP2, band interpolation and Boltzmann transport, 3 runs (10 atoms, 7 bands): from 4 s (134 irreducible k-points) to 7 s (907 irreducible k-points) on 4 vCPUs (AMD EPYC), summing to 16 s.", "Together these used 27 vCPU-minutes."]}}